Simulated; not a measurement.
{"material": "P-4m2 Si₃Ge(112) [diamond structure (110)] on P-62m NaO(10-10)", "family": "junctions of semiconductors and insulators", "design": {"substrate": "NaO", "film": "Si3Ge", "fit": 1}, "method": "One abrupt interface between two stoichiometric slabs in vacuum, at 0 K, with the film strained to the substrate. Indices are on the axes of each space group's standard setting. Each crystal was relaxed beforehand in r²SCAN+rVV10 in VASP. The learned potential PET-MAD ranked its faces and endings, and with D3 chose the arrangement, and but for magnetic metals and some other magnets set the film's thinning and inner displacements and each slab's far face, which DFT holds as they are. r²SCAN+rVV10 in our DFT code (PAW, 480 eV, dipole correction) relaxed up to 6 Å on each side of the interface, and the same atoms of each slab alone, for up to three pairs of endings. The values are those of the pair with the highest work of separation less the cost of its two cuts, which is the potential's less what the bare slabs gain in DFT. Band edges are those of the unstrained bulk crystals in HSE06, plus any spin–orbit shift from r²SCAN in VASP, lined up by the atoms' potentials in each slab's middle, and followed to the interface along any field there.", "check_against_measurements": {"summary": "The valence offsets were compared with published measurements on 103 pairs, whatever face was measured, and the conduction offsets on 40, many of them derived from measured gaps. They were 0.91 and 0.93 eV off (root mean square). Half of the valence offsets were within 0.38 eV, but 19 missed by over 1 eV, and the worst by 3.9 eV. Sorted afterwards, those with a face that is said to be made neutral by a partly filled plane, or with a warning of a field, did no better than predicting no change, and those with a gap of over 6 eV were about 1.2 eV off. The work and the dipole are unchecked. About a fifth of the library was added after this comparison: most of its magnets, ordered alloys and semimetals, every crystal of over 24 atoms, and those with Pr, Nd or a noble gas.", "properties": {"valence offset": {"bar": "missed, with a mean error in a change of 0.92 eV, against a bar of 0.35 and 1.76 for predicting no change", "least_change_taken_as_resolved": "0.95 eV"}, "conduction offset": {"bar": "missed, with a mean error in a change of 0.70 eV, against a bar of 0.35 and 1.42 for predicting no change", "least_change_taken_as_resolved": "0.95 eV"}}}, "warnings": ["Si₃Ge is a small ordered cell, which stands for a crystal whose mixed atoms are usually disordered. Its gap and band edges may differ from a random one's by a few tenths of an eV.", "Nothing tests how far the two crystals would react in time, or whether this interface could be grown. Other faces, endings or oxygen contents can give very different values."], "caution": "Some of these results are doubtful; see the notes after them.", "substrate": {"formula": "NaO", "space_group": "P-62m", "lattice_lengths_A": [6.106, 6.106, 4.4], "face": "(10-10)", "cells_in_the_ending": 1, "outer_planes_before_relaxing": "NaO₂, Na at 0.3 Å, Na₂O₂ at 1.9 Å", "on_the_relaxed_bare_face": "each element's outermost atom lies at a depth of 0.0 Å for O and 0.7 Å for Na", "hse06_gap_eV": 3.98, "r2scan_rvv10_gap_without_spin_orbit_coupling_eV": 2.45, "spin_orbit_coupling_included": false, "bare_ionisation_energy_eV": 4.77, "bare_electron_affinity_eV": 0.79}, "film": {"formula": "Si3Ge", "space_group": "P-4m2", "lattice_lengths_A": [3.868, 3.868, 5.496], "face": "(112)", "cells_in_the_ending": 1, "outer_planes_before_relaxing": "Si₃Ge, Si₃Ge at 2.0 Å", "on_the_relaxed_bare_face": "each element's outermost atom lies at a depth of 0.0 Å for Ge and 0.2 Å for Si", "note": "The lattice lengths are the unstrained crystal's, and the bare levels the strained film's.", "hse06_gap_eV": 0.82, "r2scan_rvv10_gap_without_spin_orbit_coupling_eV": 0.47, "spin_orbit_coupling_included": true, "bare_ionisation_energy_eV": 5.24, "bare_electron_affinity_eV": 4.41}, "fit": "2 cells of Si₃Ge(112) on 3 of NaO(10-10), with [11-1] along [1-213], in 80.6 Å² and 248 atoms; the film is strained by −1.6% and −3.5% in the plane and +1.6% along its normal", "values": {"valence_offset_eV": 2.35, "conduction_offset_eV": -0.8, "work_of_separation_J_per_m2": 2.29, "shortest_distance_across_A": 1.64, "interface_dipole_eV": 2.82, "alignment": "straddling (type I), with the lower conduction edge in Si₃Ge and the higher valence edge in Si₃Ge"}, "standard_errors": {}, "definitions": {"valence_offset_eV": "The film's valence edge less the substrate's.", "conduction_offset_eV": "The film's conduction edge less the substrate's.", "work_of_separation_J_per_m2": "The energy to part the interface into two relaxed slabs, with the film still strained.", "shortest_distance_across_A": "The shortest distance between an atom of the substrate and one of the film.", "interface_dipole_eV": "How far joining raises the film's levels against the substrate's, from where a common vacuum level puts them."}, "search": ["the learned potential PET-MAD, with D3's dispersion, relaxed 32 placings, and has a work of separation of 2.46 J/m² for this one", "NaO ends, before relaxing and in one cell of its face, in NaO₂, Na at 0.3 Å, Na₂O₂ at 1.9 Å", "Si₃Ge ends, before relaxing and in one cell of its face, in Si₃Ge, Si₃Ge at 2.0 Å", "Si₃Ge's indices are on its ordered cell's axes, and its (112) is the (110) face of its parent diamond structure", "the far face of Si₃Ge, away from the interface, is capped with hydrogen, which the count of atoms includes"], "other_endings": [], "bonding": "shortest distance across 1.64 Å (Si–O, the film's atom first); contacts within 1.17 times their covalent radii and 0.7 Å of both atoms' shortest: Si–O 3.7 per nm² at 1.64–1.72 Å, Ge–O 1.2 per nm² at 1.93 Å, Si–Na 7.4 per nm² at 2.70–3.24 Å, Ge–Na 2.5 per nm² at 2.77–2.79 Å", "structure": {"cell_A": [[4.4, 6.106, 0.0], [-8.8, 6.106, 0.0], [0.0, 0.0, 57.6]], "symbols": "Na O O Na Na Na O O Na O O Na Na O O Na Na Na O O Na O O Na Na O O Na Na Na O O Na O O Na Na O O Na Na Na O O Na O O Na Na O O Na Na Na O O Na O O Na Na O O Na Na Na O O Na O O Na Na O O Na Na Na O O Na O O Na Na O O Na Na Na O O Na O O Na Na O O Na Na Na O O Na O O Na Na O O Na Na Na O O Na O O Na Na O O Na Na Na O O Na O O Na Na O O Na Na Na O O Na O O Na Si Ge Si Si Si Ge Si Si Si Ge Si Si Si Ge Si Si Si Ge Si Si Si Ge Si Si Si Ge Si Si Si Ge Si Si Si Ge Si Si Si Ge Si Si Si Ge Si Si Si Ge Si Si H H H H Si Ge Si Si Si Ge Si Si Si Ge Si Si Si Ge Si Si Si Ge Si Si Si Ge Si Si Si Ge Si Si Si Ge Si Si Si Ge Si Si Si Ge Si Si Si Ge Si Si Si Ge Si Si H H H H", "substrate_atoms": 144, "positions_from_the_learned_potential_A": [[-2.2, 10.57, 6.61], [-5.16, 6.07, 6.83], [-8.05, 6.07, 6.81], [-4.4, 8.11, 6.86], [-4.4, 10.98, 8.54], [-2.2, 6.93, 8.46], [-1.44, 9.17, 8.37], [-2.96, 9.17, 8.38], [-4.4, 8.24, 10.04], [-0.77, 6.11, 10.26], [-3.63, 6.12, 10.26], [-2.2, 10.28, 10.4], [-2.2, 7.22, 11.83], [-0.77, 9.16, 12.0], [-3.63, 9.16, 12.0], [-4.4, 11.29, 12.17], [-4.4, 7.94, 13.76], [-2.2, 9.98, 13.76], [-5.84, 6.11, 13.76], [-7.36, 6.11, 13.76], [-4.4, 11.29, 15.35], [-0.77, 9.16, 15.52], [-3.63, 9.16, 15.52], [-2.2, 7.22, 15.69], [-2.2, 10.28, 17.11], [-5.17, 6.11, 17.28], [-8.03, 6.11, 17.28], [-4.4, 8.24, 17.46], [-4.4, 10.99, 19.05], [-2.2, 6.92, 19.05], [-1.44, 9.16, 19.05], [-2.96, 9.16, 19.05], [-4.4, 8.24, 20.63], [-0.77, 6.11, 20.81], [-3.63, 6.11, 20.81], [-2.2, 10.28, 20.98], [-2.26, 7.2, 22.31], [-0.79, 9.19, 22.52], [-3.61, 9.18, 22.61], [-4.38, 11.33, 22.8], [-4.31, 7.87, 24.3], [-2.23, 10.02, 24.44], [-1.44, 5.94, 24.19], [-2.94, 6.06, 24.28], [-4.32, 11.33, 26.24], [-0.19, 8.78, 27.08], [-3.48, 9.16, 26.37], [-1.8, 7.16, 26.12], [2.2, 4.46, 6.61], [3.64, 6.07, 6.83], [0.75, 6.07, 6.81], [-0.0, 2.0, 6.86], [-0.0, 4.88, 8.54], [-6.6, 6.93, 8.46], [-5.84, 9.17, 8.37], [1.44, 3.06, 8.38], [-0.0, 2.13, 10.04], [-5.17, 6.11, 10.26], [-8.03, 6.12, 10.26], [2.2, 4.17, 10.4], [-6.6, 7.22, 11.83], [-5.17, 9.16, 12.0], [0.77, 3.05, 12.0], [-0.0, 5.19, 12.17], [0.0, 1.83, 13.76], [2.2, 3.87, 13.76], [2.96, 6.11, 13.76], [1.44, 6.11, 13.76], [0.0, 5.19, 15.35], [-5.17, 9.16, 15.52], [0.77, 3.05, 15.52], [-6.6, 7.22, 15.69], [2.2, 4.17, 17.11], [3.63, 6.11, 17.28], [0.77, 6.11, 17.28], [0.0, 2.14, 17.46], [0.0, 4.89, 19.05], [-6.6, 6.92, 19.05], [-5.84, 9.16, 19.05], [1.44, 3.05, 19.05], [-0.0, 2.14, 20.63], [-5.17, 6.11, 20.81], [-8.03, 6.11, 20.81], [2.2, 4.17, 20.98], [-6.63, 7.23, 22.45], [-5.15, 9.17, 22.6], [0.77, 2.98, 22.71], [0.03, 5.08, 22.66], [-0.01, 1.87, 24.66], [2.38, 3.93, 24.47], [-5.82, 6.08, 24.34], [-7.34, 6.12, 24.46], [-0.15, 4.74, 25.66], [-4.92, 9.17, 25.99], [1.23, 3.06, 26.36], [-6.32, 7.39, 26.15], [-2.2, 4.46, 6.61], [-0.76, 6.07, 6.83], [-3.65, 6.07, 6.81], [-0.0, 8.11, 6.86], [-4.4, 4.88, 8.54], [2.2, 6.93, 8.46], [-1.44, 3.07, 8.37], [-2.96, 3.06, 8.38], [-0.0, 8.24, 10.04], [3.63, 6.11, 10.26], [0.77, 6.12, 10.26], [-2.2, 4.17, 10.4], [2.2, 7.22, 11.83], [-0.77, 3.05, 12.0], [-3.63, 3.05, 12.0], [-4.4, 5.19, 12.17], [0.0, 7.94, 13.76], [-2.2, 3.87, 13.76], [-1.44, 6.11, 13.76], [-2.96, 6.11, 13.76], [-4.4, 5.19, 15.35], [-0.77, 3.05, 15.52], [-3.63, 3.05, 15.52], [2.2, 7.22, 15.69], [-2.2, 4.17, 17.11], [-0.77, 6.11, 17.28], [-3.63, 6.11, 17.28], [-0.0, 8.24, 17.46], [-4.4, 4.89, 19.05], [2.2, 6.92, 19.05], [-1.44, 3.05, 19.05], [-2.96, 3.05, 19.05], [0.0, 8.24, 20.63], [3.63, 6.11, 20.81], [0.77, 6.11, 20.81], [-2.2, 4.17, 20.98], [2.29, 7.18, 22.38], [-0.77, 2.98, 22.69], [-3.65, 3.07, 22.52], [-4.45, 5.19, 22.72], [-0.09, 7.68, 23.89], [-2.31, 3.82, 24.2], [2.92, 6.19, 24.41], [1.41, 6.04, 24.25], [-4.16, 4.95, 25.87], [-1.78, 3.25, 26.4], [-0.52, 8.98, 25.62], [1.52, 7.47, 26.0], [-2.41, 3.37, 49.8], [-2.37, 5.7, 49.79], [-0.19, 8.73, 49.77], [-0.13, 6.43, 49.76], [-1.29, 9.46, 47.83], [-1.29, 2.65, 47.83], [0.91, 5.69, 47.81], [-3.44, 6.43, 47.8], [-0.19, 6.4, 45.88], [-0.18, 8.74, 45.86], [-2.39, 5.69, 45.85], [-2.34, 3.38, 45.83], [-3.49, 6.4, 43.91], [0.91, 5.69, 43.9], [-1.29, 2.62, 43.88], [-1.25, 9.48, 43.87], [-2.38, 3.36, 41.94], [-2.38, 5.7, 41.93], [-0.19, 8.74, 41.91], [-0.14, 6.43, 41.9], [-1.28, 9.47, 39.97], [-1.28, 2.65, 39.96], [0.92, 5.69, 39.94], [-3.44, 6.44, 39.93], [-0.17, 6.42, 38.0], [-0.17, 8.76, 37.99], [-2.38, 5.7, 37.97], [-2.33, 3.39, 37.96], [-3.47, 6.43, 36.03], [0.94, 5.72, 36.02], [-1.27, 2.65, 36.0], [-1.23, 9.5, 35.99], [-2.36, 3.39, 34.06], [-2.36, 5.73, 34.05], [-0.17, 8.76, 34.03], [-0.12, 6.46, 34.02], [-1.27, 9.49, 32.1], [-1.25, 2.68, 32.03], [0.95, 5.68, 32.1], [-3.45, 6.49, 32.09], [-0.15, 6.37, 30.18], [-0.09, 8.7, 30.21], [-2.38, 5.74, 30.2], [-2.3, 3.44, 30.01], [-3.46, 6.27, 28.24], [0.77, 5.76, 28.12], [-1.3, 2.82, 27.91], [-1.16, 9.51, 28.29], [-1.66, 2.82, 50.97], [-3.12, 6.29, 50.99], [-0.93, 9.24, 50.96], [0.6, 5.9, 50.95], [-6.81, 6.42, 49.8], [-6.77, 8.75, 49.79], [-4.59, 11.78, 49.77], [-4.53, 9.48, 49.76], [3.11, 6.41, 47.83], [-5.69, 5.7, 47.83], [-3.49, 8.74, 47.81], [0.96, 3.38, 47.8], [-4.59, 9.46, 45.88], [-4.58, 11.79, 45.86], [-6.79, 8.74, 45.85], [-6.74, 6.43, 45.83], [0.91, 3.35, 43.91], [-3.49, 8.74, 43.9], [-5.69, 5.68, 43.88], [3.15, 6.42, 43.87], [-6.78, 6.41, 41.94], [-6.78, 8.75, 41.93], [-4.59, 11.79, 41.91], [-4.54, 9.48, 41.9], [3.12, 6.42, 39.97], [-5.68, 5.7, 39.96], [-3.48, 8.74, 39.94], [0.96, 3.38, 39.93], [-4.57, 9.48, 38.0], [-4.57, 11.82, 37.99], [-6.78, 8.75, 37.97], [-6.73, 6.44, 37.96], [0.93, 3.38, 36.03], [-3.46, 8.77, 36.02], [-5.67, 5.7, 36.0], [3.17, 6.45, 35.99], [-6.76, 6.44, 34.06], [-6.76, 8.78, 34.05], [-4.57, 11.82, 34.03], [-4.52, 9.51, 34.02], [3.13, 6.44, 32.13], [-5.68, 5.73, 32.09], [-3.5, 8.8, 32.02], [1.01, 3.38, 31.99], [-4.59, 9.54, 30.03], [-4.59, 11.89, 30.12], [-6.78, 8.77, 29.94], [-6.74, 6.46, 30.11], [0.93, 3.41, 27.93], [-3.33, 8.62, 28.19], [-5.72, 5.68, 28.2], [2.92, 6.64, 28.36], [-6.06, 5.87, 50.97], [1.28, 3.24, 50.99], [3.47, 6.19, 50.96], [-3.8, 8.95, 50.95]], "relaxed_positions_A": [[-2.2, 10.57, 6.61], [-5.16, 6.07, 6.83], [-8.05, 6.07, 6.81], [-4.4, 8.11, 6.86], [-4.4, 10.98, 8.54], [-2.2, 6.93, 8.46], [-1.44, 9.17, 8.37], [-2.96, 9.17, 8.38], [-4.4, 8.24, 10.04], [-0.77, 6.11, 10.26], [-3.63, 6.12, 10.26], [-2.2, 10.28, 10.4], [-2.2, 7.22, 11.83], [-0.77, 9.16, 12.0], [-3.63, 9.16, 12.0], [-4.4, 11.29, 12.17], [-4.4, 7.94, 13.76], [-2.2, 9.98, 13.76], [-5.84, 6.11, 13.76], [-7.36, 6.11, 13.76], [-4.4, 11.29, 15.35], [-0.77, 9.16, 15.52], [-3.63, 9.16, 15.52], [-2.2, 7.22, 15.69], [-2.2, 10.28, 17.11], [-5.17, 6.11, 17.28], [-8.03, 6.11, 17.28], [-4.4, 8.24, 17.46], [-4.4, 10.99, 19.05], [-2.2, 6.92, 19.05], [-1.44, 9.16, 19.05], [-2.96, 9.16, 19.05], [-4.4, 8.24, 20.63], [-0.77, 6.11, 20.81], [-3.63, 6.11, 20.81], [-2.2, 10.28, 20.98], [-2.27, 7.2, 22.34], [-0.79, 9.19, 22.51], [-3.6, 9.18, 22.61], [-4.36, 11.34, 22.85], [-4.26, 7.88, 24.35], [-2.2, 10.1, 24.59], [-1.43, 5.94, 24.19], [-2.94, 6.01, 24.29], [-4.21, 11.4, 26.41], [-0.19, 8.79, 27.12], [-3.48, 9.16, 26.42], [-1.78, 7.12, 26.21], [2.2, 4.46, 6.61], [3.64, 6.07, 6.83], [0.75, 6.07, 6.81], [-0.0, 2.0, 6.86], [-0.0, 4.88, 8.54], [-6.6, 6.93, 8.46], [-5.84, 9.17, 8.37], [1.44, 3.06, 8.38], [-0.0, 2.13, 10.04], [-5.17, 6.11, 10.26], [-8.03, 6.12, 10.26], [2.2, 4.17, 10.4], [-6.6, 7.22, 11.83], [-5.17, 9.16, 12.0], [0.77, 3.05, 12.0], [0.0, 5.19, 12.17], [0.0, 1.83, 13.76], [2.2, 3.87, 13.76], [2.96, 6.11, 13.76], [1.44, 6.11, 13.76], [0.0, 5.19, 15.35], [-5.17, 9.16, 15.52], [0.77, 3.05, 15.52], [-6.6, 7.22, 15.69], [2.2, 4.17, 17.11], [3.63, 6.11, 17.28], [0.77, 6.11, 17.28], [0.0, 2.14, 17.46], [0.0, 4.89, 19.05], [-6.6, 6.92, 19.05], [-5.84, 9.16, 19.05], [1.44, 3.05, 19.05], [0.0, 2.14, 20.63], [-5.17, 6.11, 20.81], [-8.03, 6.11, 20.81], [2.2, 4.17, 20.98], [-6.62, 7.26, 22.47], [-5.14, 9.18, 22.6], [0.78, 2.99, 22.7], [0.05, 5.1, 22.67], [0.02, 1.89, 24.68], [2.42, 3.97, 24.52], [-5.84, 6.15, 24.31], [-7.36, 6.18, 24.46], [-0.12, 4.76, 25.64], [-4.9, 9.29, 25.97], [1.23, 3.07, 26.4], [-6.23, 7.45, 26.16], [-2.2, 4.46, 6.61], [-0.76, 6.07, 6.83], [-3.65, 6.07, 6.81], [-0.0, 8.11, 6.86], [-4.4, 4.88, 8.54], [2.2, 6.93, 8.46], [-1.44, 3.07, 8.37], [-2.96, 3.06, 8.38], [-0.0, 8.24, 10.04], [3.63, 6.11, 10.26], [0.77, 6.12, 10.26], [-2.2, 4.17, 10.4], [2.2, 7.22, 11.83], [-0.77, 3.05, 12.0], [-3.63, 3.05, 12.0], [-4.4, 5.19, 12.17], [0.0, 7.94, 13.76], [-2.2, 3.87, 13.76], [-1.44, 6.11, 13.76], [-2.96, 6.11, 13.76], [-4.4, 5.19, 15.35], [-0.77, 3.05, 15.52], [-3.63, 3.05, 15.52], [2.2, 7.22, 15.69], [-2.2, 4.17, 17.11], [-0.77, 6.11, 17.28], [-3.63, 6.11, 17.28], [0.0, 8.24, 17.46], [-4.4, 4.89, 19.05], [2.2, 6.92, 19.05], [-1.44, 3.05, 19.05], [-2.96, 3.05, 19.05], [0.0, 8.24, 20.63], [3.63, 6.11, 20.81], [0.77, 6.11, 20.81], [-2.2, 4.17, 20.98], [2.3, 7.19, 22.4], [-0.75, 2.98, 22.66], [-3.65, 3.06, 22.51], [-4.47, 5.2, 22.76], [-0.1, 7.68, 23.91], [-2.28, 3.8, 24.15], [2.91, 6.25, 24.46], [1.42, 6.05, 24.23], [-3.8, 4.71, 26.07], [-1.8, 3.28, 26.39], [-0.5, 8.95, 25.65], [1.5, 7.47, 26.02], [-2.44, 3.33, 49.84], [-2.4, 5.66, 49.83], [-0.23, 8.69, 49.81], [-0.17, 6.39, 49.81], [-1.32, 9.42, 47.88], [-1.33, 2.61, 47.88], [0.87, 5.65, 47.86], [-3.48, 6.39, 47.85], [-0.23, 6.36, 45.92], [-0.22, 8.7, 45.91], [-2.43, 5.65, 45.89], [-2.38, 3.34, 45.88], [-3.53, 6.36, 43.96], [0.88, 5.65, 43.94], [-1.33, 2.58, 43.93], [-1.29, 9.44, 43.92], [-2.42, 3.32, 41.99], [-2.42, 5.66, 41.97], [-0.23, 8.7, 41.96], [-0.18, 6.39, 41.95], [-1.32, 9.43, 40.02], [-1.31, 2.61, 40.0], [0.88, 5.65, 39.99], [-3.48, 6.4, 39.98], [-0.21, 6.39, 38.05], [-0.21, 8.72, 38.04], [-2.41, 5.66, 38.02], [-2.37, 3.35, 38.01], [-3.51, 6.39, 36.08], [0.9, 5.68, 36.07], [-1.31, 2.61, 36.05], [-1.26, 9.46, 36.04], [-2.4, 3.35, 34.11], [-2.4, 5.69, 34.1], [-0.2, 8.73, 34.08], [-0.16, 6.42, 34.07], [-1.32, 9.46, 32.15], [-1.28, 2.64, 32.11], [0.89, 5.63, 32.14], [-3.48, 6.43, 32.13], [-0.22, 6.34, 30.22], [-0.16, 8.68, 30.24], [-2.44, 5.67, 30.19], [-2.34, 3.33, 30.08], [-3.55, 6.27, 28.26], [0.67, 5.79, 28.08], [-1.28, 2.84, 27.89], [-1.19, 9.51, 28.32], [-1.7, 2.78, 51.02], [-3.15, 6.25, 51.04], [-0.97, 9.2, 51.01], [0.56, 5.86, 51.0], [-6.84, 6.38, 49.84], [-6.8, 8.72, 49.83], [-4.63, 11.75, 49.81], [-4.57, 9.44, 49.81], [3.08, 6.37, 47.88], [-5.73, 5.66, 47.88], [-3.53, 8.7, 47.86], [0.92, 3.34, 47.85], [-4.63, 9.42, 45.92], [-4.62, 11.76, 45.91], [-6.83, 8.7, 45.89], [-6.78, 6.4, 45.88], [0.87, 3.31, 43.96], [-3.52, 8.7, 43.94], [-5.73, 5.64, 43.93], [3.11, 6.38, 43.92], [-6.82, 6.37, 41.99], [-6.82, 8.71, 41.97], [-4.63, 11.75, 41.96], [-4.58, 9.44, 41.95], [3.08, 6.38, 40.02], [-5.71, 5.66, 40.0], [-3.52, 8.7, 39.99], [0.92, 3.35, 39.98], [-4.61, 9.44, 38.05], [-4.61, 11.78, 38.04], [-6.81, 8.71, 38.02], [-6.77, 6.4, 38.01], [0.89, 3.34, 36.08], [-3.5, 8.73, 36.07], [-5.71, 5.67, 36.05], [3.14, 6.41, 36.04], [-6.8, 6.4, 34.11], [-6.8, 8.74, 34.1], [-4.6, 11.78, 34.08], [-4.56, 9.47, 34.07], [3.06, 6.41, 32.2], [-5.72, 5.69, 32.14], [-3.54, 8.76, 32.05], [0.98, 3.33, 32.03], [-4.65, 9.53, 30.06], [-4.63, 11.9, 30.19], [-6.82, 8.71, 29.99], [-6.76, 6.4, 30.14], [0.95, 3.43, 27.98], [-3.35, 8.6, 28.26], [-5.82, 5.68, 28.17], [2.73, 6.78, 28.61], [-6.1, 5.83, 51.02], [1.25, 3.2, 51.04], [3.43, 6.15, 51.01], [-3.84, 8.91, 51.0]], "largest_force_eV_per_A": 0.033}, "notes_on_the_results": {"warnings": ["Alone, the slab of Si₃Ge has states deep in its gap, as a face that isn't fully reconstructed does. Its bare levels, the dipole and the work may therefore be far from a real surface's, and so may the line-up where the crystals hardly bond.", "The joined cell has rearranged, moving an atom of O in NaO by 1.4 Å, and another search could end elsewhere.", "The crystals have begun to react or mix, and the values include that. These atoms have lost at least half of their shortest bonds to their own crystal, and are bonded to the other: 2 O of NaO (from O to Si)."]}, "run_times": ["structure search with the learned potential PET-MAD and D3 (248 atoms): 880 s on 16 vCPUs (AMD EPYC).", "r²SCAN+rVV10 potentials and edges of a bulk crystal in our DFT code, 2 runs (4 to 12 atoms): 4 to 7 s each on 16 vCPUs (AMD EPYC).", "HSE06 band edges of a bulk crystal in our DFT code, 2 runs (4 to 12 atoms): 7 to 8 s each on 16 vCPUs (AMD EPYC).", "r²SCAN+rVV10 relaxation of a slab in our DFT code, 3 runs (104 to 248 atoms): 109 to 2,518 s each on 16 vCPUs (Intel Xeon).", "r²SCAN+rVV10 single point of a slab in our DFT code, 3 runs (104 to 248 atoms): 94 to 421 s each on 16 vCPUs (Intel Xeon)."]}